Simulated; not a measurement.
{"material": "amorphous Y₄₅Si₄₃Mg₁₂ oxide", "family": "silicate, aluminate and oxynitride glasses", "design": {"Al": 0, "Mg": 12, "Sr": 0, "La": 0, "Y": 45, "Sc": 0, "Ta": 0, "Ti": 0, "nitrogen": 0}, "nominal_atomic_percent": {"Y": 16.95, "Si": 16.2, "Mg": 4.52, "O": 62.34}, "method": "One small cell of this glass, which a learned potential quenched from the melt. r²SCAN in the DFT code relaxed the atoms without spin, in a cell whose volume the potential had set, and HSE06 was run on the result. A gap lies between a cell's highest filled and lowest empty levels at Γ, so tail and defect states count. The formation energy is from the elements' crystals and O₂ and N₂ molecules, with no correction. The quench is many orders of magnitude faster than any real melt's, and the glass has no hydrogen or pores, so a deposited film may be denser or lighter. This composition may crystallise or unmix when it is really melted.", "check_against_measurements": "None of these values has been checked against measurements.", "atoms_in_the_cell": {"Mg": 3, "O": 52, "Si": 14, "Y": 14}, "shows_crystalline_order": false, "formation_energy_ev_per_atom": -3.327, "r2scan_gap_ev": 4.519, "hse06_gap_ev": 5.554, "relaxation": {"converged": true, "steps": 9, "energy_change_ev": -0.131, "largest_force_left_ev_per_angstrom": 0.042}, "structure_from_the_learned_potential": {"cubic_cell_side_angstrom": 10.332, "positions_angstrom": {"Mg": [[7.826, 2.694, 9.717], [7.163, 5.437, 0.936], [8.961, 7.426, 1.937]], "O": [[6.698, 10.281, 3.949], [9.914, 6.096, 10.057], [9.842, 1.855, 6.415], [6.148, 6.268, 4.666], [8.368, 1.527, 0.986], [3.12, 0.045, 8.794], [7.294, 7.562, 0.892], [8.093, 5.66, 2.708], [2.255, 1.819, 3.782], [4.976, 7.812, 2.477], [9.933, 3.703, 1.417], [7.41, 3.283, 7.026], [9.664, 3.133, 8.829], [2.644, 6.719, 3.513], [3.054, 0.733, 1.391], [2.527, 2.634, 9.081], [4.901, 7.131, 10.325], [6.822, 6.53, 7.786], [5.79, 9.687, 0.937], [6.407, 9.203, 8.471], [3.116, 5.628, 6.521], [1.301, 7.997, 8.828], [8.721, 5.508, 5.201], [2.371, 3.315, 1.498], [8.973, 10.157, 4.945], [1.052, 9.552, 6.62], [1.262, 4.464, 5.222], [3.315, 4.97, 9.979], [9.477, 2.296, 3.514], [6.8, 3.283, 3.837], [9.454, 7.84, 7.961], [5.034, 2.122, 2.256], [4.248, 4.176, 3.838], [5.493, 4.535, 1.612], [4.785, 3.807, 7.313], [5.701, 1.479, 6.428], [8.1, 7.875, 3.822], [0.955, 7.058, 6.162], [2.631, 1.471, 6.639], [1.236, 9.169, 3.37], [9.752, 8.735, 0.232], [4.764, 7.816, 7.07], [0.719, 5.074, 7.789], [8.417, 0.937, 8.566], [7.353, 4.57, 9.591], [4.05, 9.425, 4.855], [5.893, 2.185, 9.084], [2.142, 7.834, 1.259], [0.701, 0.903, 8.661], [0.235, 6.702, 2.724], [7.034, 8.65, 6.028], [0.627, 1.27, 1.616]], "Si": [[7.661, 6.25, 4.201], [9.715, 1.704, 8.008], [7.702, 9.237, 4.664], [1.474, 5.536, 6.45], [5.958, 2.698, 7.51], [10.128, 7.56, 9.482], [2.122, 1.856, 2.166], [5.478, 3.536, 2.977], [1.524, 7.7, 2.807], [9.561, 2.176, 1.872], [6.405, 8.022, 7.395], [0.63, 8.192, 7.26], [5.735, 8.059, 1.037], [2.25, 1.305, 8.221]], "Y": [[7.827, 1.903, 5.139], [4.278, 7.221, 4.848], [4.254, 2.871, 0.196], [1.696, 9.707, 0.205], [1.026, 4.22, 9.92], [4.388, 10.095, 6.885], [3.669, 6.033, 1.563], [8.549, 5.072, 7.808], [7.689, 9.925, 10.087], [4.749, 10.292, 2.91], [4.602, 5.828, 8.347], [0.759, 0.442, 4.892], [3.254, 3.394, 5.536], [10.053, 4.666, 3.561]]}}, "structure_relaxed_by_dft": {"cubic_cell_side_angstrom": 10.332, "positions_angstrom": {"Mg": [[7.824, 2.696, 9.712], [7.169, 5.457, 0.905], [8.976, 7.433, 1.967]], "O": [[6.771, 10.314, 3.907], [9.888, 6.119, 10.013], [9.856, 1.881, 6.407], [6.143, 6.213, 4.637], [8.356, 1.506, 0.977], [3.109, 0.072, 8.817], [7.341, 7.614, 0.876], [8.089, 5.663, 2.691], [2.205, 1.831, 3.802], [5.035, 7.817, 2.488], [9.905, 3.682, 1.422], [7.417, 3.255, 7.061], [9.664, 3.132, 8.843], [2.674, 6.782, 3.525], [3.039, 0.745, 1.423], [2.479, 2.634, 9.118], [4.97, 7.048, 0.036], [6.811, 6.522, 7.752], [5.782, 9.675, 0.883], [6.45, 9.185, 8.444], [3.1, 5.601, 6.542], [1.333, 7.98, 8.809], [8.718, 5.506, 5.188], [2.352, 3.328, 1.53], [8.952, 10.092, 5.108], [1.183, 9.534, 6.611], [1.254, 4.486, 5.205], [3.313, 4.969, 10.01], [9.447, 2.253, 3.512], [6.776, 3.293, 3.877], [9.488, 7.867, 7.929], [5.022, 2.129, 2.291], [4.232, 4.223, 3.797], [5.53, 4.507, 1.606], [4.788, 3.814, 7.311], [5.691, 1.486, 6.435], [8.1, 7.867, 3.834], [0.961, 7.054, 6.129], [2.659, 1.507, 6.671], [1.11, 9.138, 3.386], [9.786, 8.754, 0.198], [4.719, 7.818, 7.107], [0.712, 5.08, 7.785], [8.4, 0.957, 8.551], [7.368, 4.578, 9.581], [4.082, 9.464, 4.824], [5.882, 2.212, 9.099], [2.173, 7.882, 1.284], [0.685, 0.887, 8.623], [0.274, 6.654, 2.669], [6.851, 8.643, 5.948], [0.619, 1.264, 1.612]], "Si": [[7.652, 6.229, 4.189], [9.706, 1.718, 8.001], [7.69, 9.221, 4.675], [1.46, 5.536, 6.444], [5.952, 2.698, 7.522], [10.152, 7.573, 9.45], [2.096, 1.866, 2.189], [5.479, 3.545, 2.987], [1.523, 7.7, 2.814], [9.541, 2.153, 1.87], [6.371, 8.009, 7.371], [0.672, 8.195, 7.236], [5.766, 8.054, 1.038], [2.233, 1.315, 8.233]], "Y": [[7.8, 1.883, 5.155], [4.317, 7.264, 4.859], [4.231, 2.83, 0.223], [1.711, 9.728, 0.213], [1.025, 4.226, 9.928], [4.361, 10.116, 6.861], [3.724, 5.99, 1.625], [8.541, 5.077, 7.817], [7.718, 9.904, 10.052], [4.813, 10.298, 2.886], [4.585, 5.803, 8.36], [0.72, 0.431, 4.907], [3.268, 3.429, 5.521], [10.037, 4.65, 3.551]]}}, "run_times": ["a learned potential's quench at 7 K/ps in LAMMPS, 4 melts to a run, 4 runs (401 atoms): 2,889 to 3,642 s each on 4 vCPUs (AMD EPYC, Intel Xeon).", "a learned potential's quench of 6 small cells in LAMMPS (82 atoms): 211 s on 4 vCPUs (AMD EPYC).", "r²SCAN relaxation, 6 runs (80 to 83 atoms): 26 to 67 s each on 16 vCPUs (AMD EPYC, Intel Xeon).", "r²SCAN single point, 6 runs (80 to 83 atoms): 6 to 21 s each on 16 vCPUs (AMD EPYC, Intel Xeon).", "HSE06 single point, 6 runs (80 to 83 atoms): 11 to 48 s each on 16 vCPUs (AMD EPYC, Intel Xeon)."]}